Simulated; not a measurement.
{"material": "P2₁ HfZrO₄(001) [ferroelectric hafnia (100)] on P-3m1 Ge₂Sb₂Te₅(0001)", "family": "junctions of semiconductors and insulators", "design": {"substrate": "Ge2Sb2Te5", "film": "HfZrO4 P2_1", "fit": 1}, "method": "One abrupt interface between two stoichiometric slabs in vacuum, at 0 K, with the film strained to the substrate. Indices are on the axes of each space group's standard setting. Each crystal was relaxed beforehand in r²SCAN+rVV10 in VASP. The learned potential PET-MAD ranked its faces and endings, and with D3 chose the arrangement, and but for magnetic metals and some other magnets set the film's thinning and inner displacements and each slab's far face, which DFT holds as they are. r²SCAN+rVV10 in our DFT code (PAW, 480 eV, dipole correction) relaxed up to 6 Å on each side of the interface, and the same atoms of each slab alone, for up to three pairs of endings. The values are those of the pair with the highest work of separation less the cost of its two cuts, which is the potential's less what the bare slabs gain in DFT. Band edges are those of the unstrained bulk crystals in HSE06, plus any spin–orbit shift from r²SCAN in VASP, lined up by the atoms' potentials in each slab's middle, and followed to the interface along any field there.", "check_against_measurements": {"summary": "The valence offsets were compared with published measurements on 103 pairs, whatever face was measured, and the conduction offsets on 40, many of them derived from measured gaps. They were 0.91 and 0.93 eV off (root mean square). Half of the valence offsets were within 0.38 eV, but 19 missed by over 1 eV, and the worst by 3.9 eV. Sorted afterwards, those with a face that is said to be made neutral by a partly filled plane, or with a warning of a field, did no better than predicting no change, and those with a gap of over 6 eV were about 1.2 eV off. The work and the dipole are unchecked. About a fifth of the library was added after this comparison: most of its magnets, ordered alloys and semimetals, every crystal of over 24 atoms, and those with Pr, Nd or a noble gas.", "properties": {"valence offset": {"bar": "missed, with a mean error in a change of 0.92 eV, against a bar of 0.35 and 1.76 for predicting no change", "least_change_taken_as_resolved": "0.95 eV"}, "conduction offset": {"bar": "missed, with a mean error in a change of 0.70 eV, against a bar of 0.35 and 1.42 for predicting no change", "least_change_taken_as_resolved": "0.95 eV"}}}, "warnings": ["Spin–orbit coupling may close or invert Ge₂Sb₂Te₅'s gap, which these edges don't allow for, so they may be out by a few tenths of an eV.", "Under this face, HfZrO₄'s ordered cell has planes with unlike shares of Hf and Zr, where a random alloy's are alike. So its bare levels and the values belong to this ordering and ending, and needn't be the alloy's.", "Ge₂Sb₂Te₅ is a small ordered cell, which stands for a crystal whose mixed atoms are usually disordered. Its gap and band edges may differ from a random one's by a few tenths of an eV.", "HfZrO₄ is a small ordered cell, which stands for a crystal whose mixed atoms are usually disordered. Its gap and band edges may differ from a random one's by a few tenths of an eV.", "Nothing tests how far the two crystals would react in time, or whether this interface could be grown. Other faces, endings or oxygen contents can give very different values."], "caution": "Some of these results are doubtful; see the notes after them.", "substrate": {"formula": "Ge2Sb2Te5", "space_group": "P-3m1", "lattice_lengths_A": [4.243, 4.243, 17.33], "face": "(0001)", "cells_in_the_ending": 1, "outer_planes_before_relaxing": "Te, Sb at 1.7 Å", "on_the_relaxed_bare_face": "each element's outermost atom lies at a depth of 0.0 Å for Te, 1.7 Å for Sb and 5.4 Å for Ge", "hse06_gap_eV": 0.33, "r2scan_rvv10_gap_without_spin_orbit_coupling_eV": 0.37, "spin_orbit_coupling_included": true, "bare_ionisation_energy_eV": 4.66, "bare_electron_affinity_eV": 4.33}, "film": {"formula": "HfZrO4", "space_group": "P2_1", "lattice_lengths_A": [5.039, 5.06, 5.247], "face": "(001)", "cells_in_the_ending": 1, "outer_planes_before_relaxing": "O, O at 0.5 Å, Hf at 1.0 Å, Hf at 1.4 Å (the cut goes through a plane of O₂, and leaves it partly filled, with O)", "on_the_relaxed_bare_face": "each element's outermost atom lies at a depth of 0.0 Å for O, 1.0 Å for Hf and 3.5 Å for Zr", "note": "The lattice lengths are the unstrained crystal's, and the bare levels the strained film's.", "hse06_gap_eV": 5.72, "r2scan_rvv10_gap_without_spin_orbit_coupling_eV": 4.6, "spin_orbit_coupling_included": true, "bare_ionisation_energy_eV": 8.86, "bare_electron_affinity_eV": 3.14}, "fit": "3 cells of HfZrO₄(001) on 5 of Ge₂Sb₂Te₅(0001), with [110] along [1-100], in 78.0 Å² and 234 atoms; the film is strained by +2.9% and −1.0% in the plane and −0.4% along its normal", "values": {"valence_offset_eV": -4.01, "conduction_offset_eV": 1.38, "work_of_separation_J_per_m2": 0.33, "shortest_distance_across_A": 3.2, "interface_dipole_eV": 0.19, "alignment": "straddling (type I), with the lower conduction edge in Ge₂Sb₂Te₅ and the higher valence edge in Ge₂Sb₂Te₅"}, "standard_errors": {}, "definitions": {"valence_offset_eV": "The film's valence edge less the substrate's.", "conduction_offset_eV": "The film's conduction edge less the substrate's.", "work_of_separation_J_per_m2": "The energy to part the interface into two relaxed slabs, with the film still strained.", "shortest_distance_across_A": "The shortest distance between an atom of the substrate and one of the film.", "interface_dipole_eV": "How far joining raises the film's levels against the substrate's, from where a common vacuum level puts them."}, "search": ["the learned potential PET-MAD, with D3's dispersion, relaxed 32 placings of 2 pairs of endings, and has a work of separation of 0.37 J/m² for this one", "Ge₂Sb₂Te₅ ends, before relaxing and in one cell of its face, in Te, Sb at 1.7 Å", "HfZrO₄ ends, before relaxing and in one cell of its face, in O, O at 0.5 Å, Hf at 1.0 Å, Hf at 1.4 Å (the cut goes through a plane of O₂, and leaves it partly filled, with O)", "HfZrO₄'s indices are on its ordered cell's axes, and its (001) is the (100) face of its parent ferroelectric hafnia", "HfZrO₄ is chiral, and the search may have laid it in either hand"], "other_endings": ["in the same DFT with HfZrO₄ ending in O, O at 0.5 Å, Zr at 1.1 Å, Zr at 1.4 Å (the cut goes through a plane of O₂, and leaves it partly filled, with O), which ranks 0.46 J/m² behind: valence offset −3.19 eV, conduction offset +2.20 eV, dipole +0.25 eV and work of separation 0.27 J/m², with a bare ionisation energy of 8.10 eV for HfZrO₄ and O–Te nearest across (its joined cell's furthest atom, of O, moved 0.52 Å; less sure, for a rearranged bare slab)"], "bonding": "shortest distance across 3.20 Å (O–Te, the film's atom first); contacts within 1.17 times their covalent radii and 0.7 Å of both atoms' shortest: none", "structure": {"cell_A": [[0.0, 7.35, 0.0], [-10.608, -3.675, 0.0], [0.0, 0.0, 69.12]], "symbols": "Te Sb Te Ge Te Ge Te Sb Te Te Sb Te Ge Te Ge Te Sb Te Te Sb Te Ge Te Ge Te Sb Te Te Sb Te Ge Te Ge Te Sb Te Te Sb Te Ge Te Ge Te Sb Te Te Sb Te Ge Te Ge Te Sb Te Te Sb Te Ge Te Ge Te Sb Te Te Sb Te Ge Te Ge Te Sb Te Te Sb Te Ge Te Ge Te Sb Te Te Sb Te Ge Te Ge Te Sb Te O O Zr Zr O O O O Hf Hf O O O O Zr Zr O O O O Hf Hf O O O O Zr Zr O O O O Hf Hf O O O O Zr Zr O O O O Hf Hf O O O O Zr Zr O O O O Hf Hf O O O O Zr Zr O O O O Hf Hf O O O O Zr Zr O O O O Hf Hf O O O O Zr Zr O O O O Hf Hf O O O O Zr Zr O O O O Hf Hf O O O O Zr Zr O O O O Hf Hf O O O O Zr Zr O O O O Hf Hf O O O O Zr Zr O O O O Hf Hf O O", "substrate_atoms": 90, "positions_from_the_learned_potential_A": [[-6.36, 1.23, 7.32], [-8.48, 0.0, 9.03], [-8.48, 2.45, 11.04], [-6.36, 1.22, 12.7], [-8.49, -0.0, 14.42], [-8.49, 2.45, 16.14], [-6.36, 1.22, 17.8], [-8.49, -0.0, 19.83], [-8.49, 2.45, 21.53], [-6.36, 1.22, 24.64], [-8.49, -0.0, 26.35], [-8.49, 2.45, 28.37], [-6.36, 1.22, 30.03], [-8.49, -0.0, 31.75], [-8.49, 2.45, 33.47], [-6.37, 1.25, 35.1], [-8.5, 0.01, 37.19], [-8.5, 2.46, 38.82], [-2.12, 1.23, 7.32], [-4.24, 0.0, 9.03], [-4.24, 2.45, 11.04], [-2.12, 1.22, 12.7], [-4.24, -0.0, 14.42], [-4.24, 2.45, 16.14], [-2.12, 1.22, 17.8], [-4.24, -0.0, 19.83], [-4.24, 2.45, 21.53], [-2.12, 1.22, 24.64], [-4.24, -0.0, 26.35], [-4.24, 2.45, 28.37], [-2.12, 1.22, 30.03], [-4.24, -0.0, 31.75], [-4.24, 2.45, 33.47], [-2.13, 1.22, 35.09], [-4.24, 0.0, 37.16], [-4.24, 2.43, 38.81], [-4.24, 4.9, 7.32], [-6.36, 3.68, 9.03], [-6.36, -1.22, 11.04], [-4.24, 4.9, 12.7], [-6.36, 3.67, 14.42], [-6.36, -1.22, 16.14], [-4.24, 4.9, 17.8], [-6.36, 3.67, 19.83], [-6.36, -1.22, 21.53], [-4.24, 4.9, 24.64], [-6.36, 3.67, 26.35], [-6.36, -1.22, 28.37], [-4.24, 4.9, 30.03], [-6.36, 3.67, 31.75], [-6.36, -1.22, 33.47], [-4.23, 4.87, 35.11], [-6.37, 3.68, 37.12], [-6.37, -1.2, 38.85], [-8.48, -2.45, 7.32], [-10.6, -3.67, 9.03], [-10.61, -1.22, 11.04], [-8.49, -2.45, 12.7], [0.0, 0.0, 14.42], [0.0, 2.45, 16.14], [-8.49, -2.45, 17.8], [0.0, 0.0, 19.83], [0.0, 2.45, 21.53], [-8.49, -2.45, 24.64], [0.0, 0.0, 26.35], [0.0, 2.45, 28.37], [-8.49, -2.45, 30.03], [0.0, 0.0, 31.75], [0.0, 2.45, 33.47], [-8.5, -2.47, 35.12], [-10.59, -3.66, 37.15], [-10.58, -1.22, 38.85], [-10.6, 1.23, 7.32], [-2.12, 3.68, 9.03], [-2.12, 6.13, 11.04], [0.0, 4.9, 12.7], [-2.12, 3.67, 14.42], [-2.12, 6.12, 16.14], [0.0, 4.9, 17.8], [-2.12, 3.67, 19.83], [-2.12, 6.12, 21.53], [0.0, 4.9, 24.64], [-2.12, 3.67, 26.35], [-2.12, 6.12, 28.37], [0.0, 4.9, 30.03], [-2.12, 3.67, 31.75], [-2.12, 6.12, 33.47], [-10.61, 1.23, 35.1], [-2.16, 3.68, 37.14], [-2.17, 6.1, 38.84], [-9.86, -1.24, 61.8], [-9.83, 2.57, 61.66], [-1.06, 6.17, 60.81], [-8.07, 2.48, 60.72], [-0.72, 4.36, 60.01], [-1.03, 0.6, 59.77], [-2.75, 6.07, 59.2], [-9.59, 2.59, 58.93], [-9.88, 0.59, 58.31], [-9.94, -2.98, 58.02], [-0.96, 4.86, 57.4], [-8.27, 0.78, 57.02], [-10.03, -1.07, 56.69], [-9.78, 3.14, 56.24], [-1.13, 6.19, 55.68], [-8.11, 2.38, 55.36], [-0.48, 4.44, 54.82], [-0.96, 0.5, 54.31], [-2.73, 6.01, 54.1], [-9.34, 2.6, 53.61], [-9.87, 0.55, 53.08], [-9.97, -2.99, 52.76], [-0.94, 4.94, 52.2], [-8.29, 0.77, 51.71], [-10.05, -1.07, 51.53], [-9.78, 3.14, 51.02], [-1.13, 6.19, 50.45], [-8.11, 2.39, 50.13], [-0.48, 4.44, 49.59], [-0.96, 0.5, 49.08], [-2.73, 6.01, 48.88], [-9.34, 2.6, 48.38], [-9.87, 0.55, 47.86], [-9.97, -2.99, 47.53], [-0.94, 4.94, 46.98], [-8.28, 0.78, 46.52], [-10.03, -1.08, 46.2], [-9.81, 3.07, 45.8], [-1.1, 6.18, 45.2], [-8.13, 2.38, 44.93], [-0.7, 4.39, 44.29], [-1.07, 0.54, 43.97], [-2.85, 6.05, 43.41], [-9.66, 2.51, 43.18], [-9.93, 0.61, 42.54], [-10.03, -3.05, 42.38], [-1.08, 4.36, 41.57], [-8.22, 0.54, 41.4], [-6.32, 2.44, 61.8], [-6.29, -1.1, 61.66], [-8.14, -1.18, 60.81], [-4.53, -1.19, 60.72], [-7.79, 4.36, 60.01], [-8.1, 0.6, 59.77], [-9.83, -1.28, 59.2], [-6.05, -1.08, 58.93], [-6.34, 4.26, 58.31], [-6.41, 0.7, 58.02], [-8.03, -2.49, 57.4], [-4.74, 4.45, 57.02], [-6.5, 2.61, 56.69], [-6.25, -0.54, 56.24], [-8.2, -1.16, 55.68], [-4.57, -1.29, 55.36], [-7.55, 4.44, 54.82], [-8.03, 0.5, 54.31], [-9.8, -1.34, 54.1], [-5.81, -1.07, 53.61], [-6.33, 4.22, 53.08], [-6.43, 0.68, 52.76], [-8.01, -2.41, 52.2], [-4.75, 4.45, 51.71], [-6.52, 2.6, 51.53], [-6.25, -0.54, 51.02], [-8.21, -1.16, 50.45], [-4.57, -1.29, 50.13], [-7.55, 4.44, 49.59], [-8.03, 0.5, 49.08], [-9.8, -1.34, 48.88], [-5.81, -1.07, 48.38], [-6.33, 4.22, 47.86], [-6.44, 0.68, 47.53], [-8.01, -2.41, 46.98], [-4.74, 4.45, 46.52], [-6.5, 2.59, 46.19], [-6.28, -0.61, 45.81], [-8.17, -1.17, 45.2], [-4.59, -1.3, 44.93], [-7.78, 4.38, 44.29], [-8.14, 0.54, 43.97], [-9.92, -1.3, 43.41], [-6.13, -1.16, 43.21], [-6.4, 4.29, 42.54], [-6.49, 0.6, 42.38], [-8.15, 4.38, 41.57], [-4.68, 4.26, 41.4], [-2.79, 6.11, 61.8], [-2.76, 2.57, 61.66], [-4.6, 2.49, 60.81], [-0.99, 2.48, 60.72], [-4.25, 0.69, 60.01], [-4.57, 4.28, 59.77], [-6.29, 2.4, 59.2], [-2.52, 2.59, 58.93], [-2.81, 0.59, 58.31], [-2.87, 4.37, 58.02], [-4.49, 1.19, 57.4], [-1.2, 0.78, 57.02], [-2.96, 6.28, 56.69], [-2.71, 3.14, 56.24], [-4.67, 2.51, 55.68], [-1.04, 2.38, 55.36], [-4.01, 0.76, 54.82], [-4.5, 4.17, 54.31], [-6.26, 2.33, 54.1], [-2.27, 2.6, 53.61], [-2.79, 0.55, 53.08], [-2.9, 4.36, 52.76], [-4.48, 1.26, 52.2], [-1.22, 0.77, 51.71], [-2.98, 6.28, 51.53], [-2.71, 3.14, 51.02], [-4.67, 2.51, 50.45], [-1.04, 2.39, 50.13], [-4.01, 0.77, 49.59], [-4.5, 4.17, 49.08], [-6.26, 2.33, 48.88], [-2.27, 2.6, 48.38], [-2.79, 0.55, 47.86], [-2.9, 4.36, 47.53], [-4.48, 1.26, 46.98], [-1.2, 0.78, 46.52], [-2.96, 6.27, 46.2], [-2.74, 3.07, 45.8], [-4.63, 2.5, 45.2], [-1.05, 2.38, 44.93], [-4.24, 0.71, 44.29], [-4.6, 4.21, 43.97], [-6.39, 2.37, 43.38], [-2.59, 2.52, 43.19], [-2.86, 0.61, 42.55], [-2.95, 4.3, 42.39], [-4.62, 0.68, 41.57], [-1.15, 0.57, 41.4]], "relaxed_positions_A": [[-6.36, 1.23, 7.32], [-8.48, 0.0, 9.03], [-8.48, 2.45, 11.04], [-6.36, 1.22, 12.7], [-8.49, 0.0, 14.42], [-8.49, 2.45, 16.14], [-6.36, 1.22, 17.8], [-8.49, 0.0, 19.83], [-8.49, 2.45, 21.53], [-6.36, 1.22, 24.64], [-8.49, 0.0, 26.35], [-8.49, 2.45, 28.37], [-6.36, 1.22, 30.03], [-8.49, 0.0, 31.75], [-8.49, 2.45, 33.47], [-6.37, 1.25, 35.14], [-8.5, 0.03, 37.22], [-8.52, 2.49, 38.85], [-2.12, 1.23, 7.32], [-4.24, 0.0, 9.03], [-4.24, 2.45, 11.04], [-2.12, 1.22, 12.7], [-4.24, 0.0, 14.42], [-4.24, 2.45, 16.14], [-2.12, 1.22, 17.8], [-4.24, 0.0, 19.83], [-4.24, 2.45, 21.53], [-2.12, 1.22, 24.64], [-4.24, 0.0, 26.35], [-4.24, 2.45, 28.37], [-2.12, 1.22, 30.03], [-4.24, 0.0, 31.75], [-4.24, 2.45, 33.47], [-2.13, 1.23, 35.13], [-4.24, 0.02, 37.19], [-4.22, 2.44, 38.83], [-4.24, 4.9, 7.32], [-6.36, 3.68, 9.03], [-6.36, -1.22, 11.04], [-4.24, 4.9, 12.7], [-6.36, 3.67, 14.42], [-6.36, -1.22, 16.14], [-4.24, 4.9, 17.8], [-6.36, 3.67, 19.83], [-6.36, -1.22, 21.53], [-4.24, 4.9, 24.64], [-6.36, 3.67, 26.35], [-6.36, -1.22, 28.37], [-4.24, 4.9, 30.03], [-6.36, 3.67, 31.75], [-6.36, -1.22, 33.47], [-4.24, 4.88, 35.15], [-6.37, 3.7, 37.13], [-6.37, -1.18, 38.89], [-8.48, -2.45, 7.32], [-10.6, -3.67, 9.03], [-10.61, -1.22, 11.04], [-8.49, -2.45, 12.7], [0.0, 0.0, 14.42], [0.0, 2.45, 16.14], [-8.49, -2.45, 17.8], [0.0, 0.0, 19.83], [0.0, 2.45, 21.53], [-8.49, -2.45, 24.64], [0.0, 0.0, 26.35], [0.0, 2.45, 28.37], [-8.49, -2.45, 30.03], [0.0, 0.0, 31.75], [0.0, 2.45, 33.47], [-8.5, -2.45, 35.17], [-10.59, -3.64, 37.15], [-10.57, -1.21, 38.89], [-10.6, 1.23, 7.32], [-2.12, 3.68, 9.03], [-2.12, 6.13, 11.04], [0.0, 4.9, 12.7], [-2.12, 3.67, 14.42], [-2.12, 6.12, 16.14], [0.0, 4.9, 17.8], [-2.12, 3.67, 19.83], [-2.12, 6.12, 21.53], [0.0, 4.9, 24.64], [-2.12, 3.67, 26.35], [-2.12, 6.12, 28.37], [0.0, 4.9, 30.03], [-2.12, 3.67, 31.75], [-2.12, 6.12, 33.47], [-10.61, 1.24, 35.14], [-2.15, 3.71, 37.15], [-2.19, 6.12, 38.88], [-9.87, -1.24, 61.78], [-9.84, 2.57, 61.65], [-1.08, 6.16, 60.79], [-8.08, 2.47, 60.71], [-0.73, 4.36, 60.0], [-1.05, 0.6, 59.75], [-2.77, 6.07, 59.19], [-9.6, 2.59, 58.92], [-9.89, 0.58, 58.3], [-9.96, -2.98, 58.0], [-0.97, 4.86, 57.38], [-8.29, 0.77, 57.01], [-10.05, -1.07, 56.67], [-9.8, 3.13, 56.22], [-1.15, 6.18, 55.66], [-8.12, 2.38, 55.34], [-0.49, 4.43, 54.8], [-0.98, 0.49, 54.29], [-2.74, 6.0, 54.09], [-9.36, 2.59, 53.59], [-9.88, 0.54, 53.07], [-9.98, -3.0, 52.74], [-0.96, 4.93, 52.19], [-8.3, 0.77, 51.7], [-10.07, -1.08, 51.51], [-9.8, 3.13, 51.0], [-1.15, 6.18, 50.44], [-8.12, 2.38, 50.12], [-0.49, 4.43, 49.58], [-0.98, 0.49, 49.07], [-2.74, 6.0, 48.87], [-9.36, 2.6, 48.37], [-9.88, 0.54, 47.85], [-9.99, -3.0, 47.52], [-0.96, 4.93, 46.97], [-8.3, 0.78, 46.52], [-10.05, -1.09, 46.2], [-9.82, 3.08, 45.8], [-1.12, 6.18, 45.17], [-8.14, 2.4, 44.9], [-0.67, 4.39, 44.31], [-1.05, 0.56, 43.98], [-2.83, 6.05, 43.41], [-9.65, 2.53, 43.18], [-9.92, 0.62, 42.52], [-10.02, -3.05, 42.36], [-1.08, 4.38, 41.6], [-8.22, 0.56, 41.41], [-6.34, 2.43, 61.78], [-6.31, -1.11, 61.65], [-8.15, -1.19, 60.79], [-4.54, -1.2, 60.71], [-7.8, 4.36, 60.0], [-8.12, 0.6, 59.75], [-9.84, -1.28, 59.19], [-6.07, -1.09, 58.92], [-6.36, 4.26, 58.3], [-6.42, 0.69, 58.0], [-8.04, -2.49, 57.38], [-4.75, 4.45, 57.01], [-6.51, 2.6, 56.67], [-6.26, -0.54, 56.22], [-8.22, -1.17, 55.66], [-4.59, -1.3, 55.34], [-7.56, 4.43, 54.8], [-8.05, 0.49, 54.29], [-9.81, -1.35, 54.09], [-5.82, -1.08, 53.59], [-6.34, 4.21, 53.07], [-6.45, 0.68, 52.74], [-8.03, -2.42, 52.19], [-4.77, 4.44, 51.7], [-6.53, 2.6, 51.51], [-6.26, -0.54, 51.0], [-8.22, -1.17, 50.44], [-4.59, -1.3, 50.12], [-7.56, 4.43, 49.58], [-8.05, 0.49, 49.07], [-9.82, -1.35, 48.87], [-5.82, -1.08, 48.37], [-6.34, 4.22, 47.85], [-6.45, 0.68, 47.52], [-8.03, -2.42, 46.97], [-4.76, 4.45, 46.52], [-6.51, 2.59, 46.19], [-6.29, -0.6, 45.81], [-8.19, -1.17, 45.17], [-4.61, -1.28, 44.91], [-7.75, 4.39, 44.31], [-8.13, 0.55, 43.98], [-9.91, -1.3, 43.41], [-6.13, -1.15, 43.22], [-6.39, 4.3, 42.52], [-6.49, 0.61, 42.36], [-8.14, 4.4, 41.6], [-4.68, 4.28, 41.41], [-2.8, 6.11, 61.78], [-2.77, 2.57, 61.65], [-4.61, 2.49, 60.79], [-1.01, 2.47, 60.71], [-4.27, 0.68, 60.0], [-4.58, 4.27, 59.75], [-6.3, 2.39, 59.19], [-2.53, 2.59, 58.92], [-2.82, 0.58, 58.3], [-2.89, 4.37, 58.0], [-4.51, 1.18, 57.38], [-1.21, 0.77, 57.01], [-2.98, 6.28, 56.67], [-2.72, 3.13, 56.22], [-4.68, 2.51, 55.66], [-1.05, 2.38, 55.34], [-4.03, 0.76, 54.8], [-4.51, 4.17, 54.29], [-6.28, 2.33, 54.09], [-2.28, 2.59, 53.59], [-2.81, 0.54, 53.07], [-2.91, 4.35, 52.74], [-4.49, 1.25, 52.19], [-1.23, 0.77, 51.7], [-2.99, 6.27, 51.51], [-2.73, 3.13, 51.0], [-4.68, 2.51, 50.44], [-1.05, 2.38, 50.12], [-4.03, 0.76, 49.58], [-4.51, 4.17, 49.07], [-6.28, 2.33, 48.87], [-2.28, 2.6, 48.37], [-2.81, 0.54, 47.85], [-2.91, 4.35, 47.52], [-4.49, 1.26, 46.97], [-1.22, 0.78, 46.52], [-2.98, 6.26, 46.2], [-2.75, 3.08, 45.8], [-4.65, 2.51, 45.17], [-1.07, 2.4, 44.91], [-4.21, 0.72, 44.31], [-4.59, 4.23, 43.98], [-6.38, 2.38, 43.39], [-2.59, 2.53, 43.19], [-2.85, 0.62, 42.52], [-2.95, 4.31, 42.36], [-4.61, 0.69, 41.61], [-1.15, 0.57, 41.41]], "largest_force_eV_per_A": 0.06}, "notes_on_the_results": {"warnings": ["HfZrO₄'s bare levels, and so the dipole, are those of its partly filled plane, and may be far from a real surface's. So may the line-up, where the crystals hardly bond."]}, "run_times": ["structure search with the learned potential PET-MAD and D3 (234 atoms): 721 s on 16 vCPUs (AMD EPYC).", "r²SCAN+rVV10 potentials and edges of a bulk crystal in our DFT code, 2 runs (9 to 12 atoms): 9 s each on 16 vCPUs (AMD EPYC).", "HSE06 band edges of a bulk crystal in our DFT code, 2 runs (9 to 12 atoms): 15 to 17 s each on 16 vCPUs (AMD EPYC, Intel Xeon).", "r²SCAN+rVV10 relaxation of a slab in our DFT code, 5 runs (90 to 234 atoms): 44 to 2,647 s each on 16 vCPUs (AMD EPYC, Intel Xeon).", "r²SCAN+rVV10 single point of a slab in our DFT code, 5 runs (90 to 234 atoms): 70 to 2,474 s each on 16 vCPUs (AMD EPYC, Intel Xeon)."]}